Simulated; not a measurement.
{"series": "Thermal ALD on IrSi(011) from IrCp(CO)2", "what_changes": "the co-reactant", "about": "These values are gathered from the members' own records, and the series may have further members that aren't given here. A pair of members is compared in the methods that have both. The methods disagree on it if two put it in opposite orders, each by more than any stated margin, and it's otherwise too close to tell if one is within that margin. Signs are counted likewise. A percentage is null where the mean size is within the margin. Agreement between methods doesn't show that they're right.", "quantities": [{"quantity": "the lowest temperature at which the film grows, limited or not, in K", "methods_and_checks": ["Our own mean-field simulations of thermal ALD on one face of the film, every 25 °C from 50 to 650 °C, with rate constants from plane-wave DFT: rev-vdW-DF2's structures and vibrations, and each functional's single points. Doses are 10 Pa of the precursor for 2 s and 100 Pa of each co-reactant for 10 s. optB88-vdW is close kin to rev-vdW-DF2, and RPBE has no dispersion, which can give a molecule a false barrier to landing. The model has only the film's own surface and buries free carbon only where a quantity says so, so it can miss the decomposition that ends a real window. It assumes that by-products never return, so that an uphill cycle can run, that a dose of Si or B limits itself, and that just one layer of a compound film can react in a cycle, and mixes freely. It also assumes that H and a co-reactant's own species don't crowd the precursor's, though in DFT's layers they do. Many windows rest on that, so a note gives rev-vdW-DF2's value with shared crowding where it differs. Each cycle has its own list of steps, whose choice can change a carbon-bearing precursor's growth hundreds of times, and decide whether there is any. A full layer can jam, since a step's products need their whole size in it, which can give a false lack of growth. Growth can be very sensitive to those sizes: making one residue 7% smaller cut one cycle's a hundredfold, and giving fragments that differ only in H their own sizes, in place of one, moved some onsets by over 200 K, in several functionals alike. Growth counts as the film's where it's near its composition, the precursor doesn't go on depositing with its residues, and no one foreign solid stays favoured, with over one atom a nm² of its foreign elements on the face, through all the doses (in unlimited growth, the precursor's) of the last cycle, or of most of the last ones where they swing. One usually is after some dose, so a real film may be impure. Growth doesn't count as self-limited where a longer dose of the precursor, or of a co-reactant with Al or Zn, was found to raise the deposit steeply, to several layers. All four functionals put every checked deposition from a halide, a carbonyl or RuO4 too far uphill, by about half of its enthalpy's mean size, so a lack of growth, or etching, may be false even where they agree. This model missed our pass mark against published processes (70% of each outcome right, and temperatures within 50 K, better than guessing their median and 75% in order). So did an earlier version, whose cases guided its changes. It ran at its own doses, on flat faces, and is fitted to no case, but wasn't built blind to any. Growth counted, self-limited or not, at any temperature that the paper tried, unless one foreign solid stayed favoured. The figures are rev-vdW-DF2's. Its new cases are too few for a pass. Of 6 processes that grew the metal, it grew it in 3, but all of those are just old cases with one more dose. In 6 that grew an oxide or a nitride, it grew no metal, but nothing else either. For 7 precursors, its temperatures of decomposition were a mean 219 K from the published ones (42% of the absolute temperature; +162 K with its sign), or 120 K (23%; +40 K) if their carbon can become graphite, against 85 K for guessing their median. Many of the published ones are only upper bounds, and one is disputed. On the old cases, which are no test of the changes, it grew the metal in 19 of the 24 that did (RPBE in 4, and rev-vdW-DF2 in 2 if every adsorbate crowds every other), and wrongly in 3 of the 11 that didn't. It was off by 78 K (16%; +58 K) in 18 lowest reported temperatures of growth, against 47 K for guessing, and by 267 K (50%; +255 K) in 8 of decomposition, or 126 K (24%; +37 K) with graphite, against 86 K. Temperatures outside 50 to 650 °C count as those ends, and without graphite 9 of the 15 precursors didn't decompose below 650 °C. Most of the processes that grew the metal burn the ligands of Ru, Rh or Ir, and none confirms the model's growth from a chloride, or of a silicide or an aluminide. The model also missed our pass mark on published processes for Co, Cu, Ni, Pt, W and four nitrides, with no silicide or aluminide among them. They were listed beforehand, but the model was then changed after runs on closely related cycles, and a few weren't calculated. In rev-vdW-DF2 it grew the metal in 13 of 15 that did (7 if every adsorbate crowds every other, and 4 in RPBE), though two of those were only a Cu precursor's own decomposition. The count stayed at 13 until more of nitrogen's steps were added, which made it 14, but that came after these results had been seen, so the gain is no test. It grew the metal in just 2 of 12 more that had been set aside as poorer tests. It grew a conducting nitride in 2 of 10 that did, and only from 450 °C. Of 28 that gave an oxide, another nitride or nothing, it wrongly grew the conductor in 11 (4 with that crowding), and nothing in 14. With O₂ or O₃ as the only co-reactant, all 12 processes of Co, Cu, Ni and W really gave oxides, but it gave the metal in 7. It was off by a mean 122 K (23% of the absolute temperature; +89 K with its sign) in 11 lowest reported temperatures of growth, most of all on the nitrides, against 79 K for guessing their median. In 11 temperatures of decomposition, many only bounds and none on Cu or Ni, it was off by 264 K (51%; +264 K), or 135 K (26%; +84 K) with graphite, against 66 K. Those figures count as 650 °C the 2 that didn't grow below that, and the 7 that didn't decompose (1 with graphite)."], "members": [{"member": "Si2Cl6 and then H2", "note": "None up to 923 K in rev-vdW-DF2, optB88-vdW and RPBE. Any metal from the precursor by itself grows at this compound face's rates, though it would soon cover the face, so such growth may be false. As the precursor lands, a ligand already lets go of much of its hold on the metal, so its binding includes that, and its first barriers aren't those of the whole molecule. Whether a search finds such a form is partly chance, and can make similar precursors' binding differ by over 2 eV. The precursor's carbon has no sink in the model's main runs, so any that stays shuts the face, and limits the growth by assumption. A lack of deposition by the precursor alone, or a window's upper end, is therefore no sign that it's stable. In the other limit, if its carbon can also become graphite with no barrier, which may be too easy, the precursor alone first goes on depositing at 350 °C in rev-vdW-DF2. Only bare C atoms and chains become graphite, so any other fragments can jam the face, and delay that by over 100 K.", "r²SCAN+rVV10": 623.0}, {"member": "Si2H6", "note": "None up to 923 K in rev-vdW-DF2, r²SCAN+rVV10, optB88-vdW and RPBE. Any metal from the precursor by itself grows at this compound face's rates, though it would soon cover the face, so such growth may be false. As the precursor lands, a ligand already lets go of much of its hold on the metal, so its binding includes that, and its first barriers aren't those of the whole molecule. Whether a search finds such a form is partly chance, and can make similar precursors' binding differ by over 2 eV. The precursor's carbon has no sink in the model's main runs, so any that stays shuts the face, and limits the growth by assumption. A lack of deposition by the precursor alone, or a window's upper end, is therefore no sign that it's stable. In the other limit, if its carbon can also become graphite with no barrier, which may be too easy, the precursor alone first goes on depositing at 350 °C in rev-vdW-DF2. Only bare C atoms and chains become graphite, so any other fragments can jam the face, and delay that by over 100 K."}, {"member": "Si3H8", "note": "None up to 923 K in rev-vdW-DF2, r²SCAN+rVV10, optB88-vdW and RPBE. Any metal from the precursor by itself grows at this compound face's rates, though it would soon cover the face, so such growth may be false. As the precursor lands, a ligand already lets go of much of its hold on the metal, so its binding includes that, and its first barriers aren't those of the whole molecule. Whether a search finds such a form is partly chance, and can make similar precursors' binding differ by over 2 eV. The precursor's carbon has no sink in the model's main runs, so any that stays shuts the face, and limits the growth by assumption. A lack of deposition by the precursor alone, or a window's upper end, is therefore no sign that it's stable. In the other limit, if its carbon can also become graphite with no barrier, which may be too easy, the precursor alone first goes on depositing at 350 °C in rev-vdW-DF2. Only bare C atoms and chains become graphite, so any other fragments can jam the face, and delay that by over 100 K."}, {"member": "SiCl4 and then H2", "note": "None up to 923 K in rev-vdW-DF2, optB88-vdW and RPBE. Any metal from the precursor by itself grows at this compound face's rates, though it would soon cover the face, so such growth may be false. As the precursor lands, a ligand already lets go of much of its hold on the metal, so its binding includes that, and its first barriers aren't those of the whole molecule. Whether a search finds such a form is partly chance, and can make similar precursors' binding differ by over 2 eV. The precursor's carbon has no sink in the model's main runs, so any that stays shuts the face, and limits the growth by assumption. A lack of deposition by the precursor alone, or a window's upper end, is therefore no sign that it's stable. In the other limit, if its carbon can also become graphite with no barrier, which may be too easy, the precursor alone first goes on depositing at 350 °C in rev-vdW-DF2. Only bare C atoms and chains become graphite, so any other fragments can jam the face, and delay that by over 100 K.", "r²SCAN+rVV10": 623.0}, {"member": "SiH2Cl2", "note": "None up to 923 K in rev-vdW-DF2, r²SCAN+rVV10 and optB88-vdW. With shared crowding, 648 K. The cycles already deposit from 548 K in rev-vdW-DF2 (solid C), 648 K in r²SCAN+rVV10 (solid C), 673 K in optB88-vdW (solid C) and 698 K in RPBE (solid C), and only the favouring of that solid keeps this from counting. How much of it would form wasn't calculated. At 450 to 550 °C in RPBE the deposit's ratio of Si to Ir is over an eighth off 1, so some or all of it is another silicide or the metal, though it counts as IrSi. Any metal from the precursor by itself grows at this compound face's rates, though it would soon cover the face, so such growth may be false. As the precursor lands, a ligand already lets go of much of its hold on the metal, so its binding includes that, and its first barriers aren't those of the whole molecule. Whether a search finds such a form is partly chance, and can make similar precursors' binding differ by over 2 eV. The precursor's carbon has no sink in the model's main runs, so any that stays shuts the face, and limits the growth by assumption. A lack of deposition by the precursor alone, or a window's upper end, is therefore no sign that it's stable. In the other limit, if its carbon can also become graphite with no barrier, which may be too easy, the precursor alone first goes on depositing at 350 °C in rev-vdW-DF2. Only bare C atoms and chains become graphite, so any other fragments can jam the face, and delay that by over 100 K. In rev-vdW-DF2 at 400 °C a dose converts or removes nearly all of the main solid in the one layer within reach, so with a deeper reach it might go on.", "RPBE": 723.0}, {"member": "SiH2I2", "note": "None up to 923 K in rev-vdW-DF2, r²SCAN+rVV10, optB88-vdW and RPBE. Any metal from the precursor by itself grows at this compound face's rates, though it would soon cover the face, so such growth may be false. As the precursor lands, a ligand already lets go of much of its hold on the metal, so its binding includes that, and its first barriers aren't those of the whole molecule. Whether a search finds such a form is partly chance, and can make similar precursors' binding differ by over 2 eV. The precursor's carbon has no sink in the model's main runs, so any that stays shuts the face, and limits the growth by assumption. A lack of deposition by the precursor alone, or a window's upper end, is therefore no sign that it's stable. In the other limit, if its carbon can also become graphite with no barrier, which may be too easy, the precursor alone first goes on depositing at 350 °C in rev-vdW-DF2. Only bare C atoms and chains become graphite, so any other fragments can jam the face, and delay that by over 100 K. "}, {"member": "SiH3CH3", "note": "None up to 923 K in rev-vdW-DF2, r²SCAN+rVV10, optB88-vdW and RPBE. Any metal from the precursor by itself grows at this compound face's rates, though it would soon cover the face, so such growth may be false. As the precursor lands, a ligand already lets go of much of its hold on the metal, so its binding includes that, and its first barriers aren't those of the whole molecule. Whether a search finds such a form is partly chance, and can make similar precursors' binding differ by over 2 eV. The precursor's carbon has no sink in the model's main runs, so any that stays shuts the face, and limits the growth by assumption. A lack of deposition by the precursor alone, or a window's upper end, is therefore no sign that it's stable. In the other limit, if its carbon can also become graphite with no barrier, which may be too easy, the precursor alone first goes on depositing at 350 °C in rev-vdW-DF2. Only bare C atoms and chains become graphite, so any other fragments can jam the face, and delay that by over 100 K."}, {"member": "SiH3Cl", "note": "None up to 923 K in rev-vdW-DF2, r²SCAN+rVV10, optB88-vdW and RPBE. Any metal from the precursor by itself grows at this compound face's rates, though it would soon cover the face, so such growth may be false. As the precursor lands, a ligand already lets go of much of its hold on the metal, so its binding includes that, and its first barriers aren't those of the whole molecule. Whether a search finds such a form is partly chance, and can make similar precursors' binding differ by over 2 eV. The precursor's carbon has no sink in the model's main runs, so any that stays shuts the face, and limits the growth by assumption. A lack of deposition by the precursor alone, or a window's upper end, is therefore no sign that it's stable. In the other limit, if its carbon can also become graphite with no barrier, which may be too easy, the precursor alone first goes on depositing at 350 °C in rev-vdW-DF2. Only bare C atoms and chains become graphite, so any other fragments can jam the face, and delay that by over 100 K. "}, {"member": "SiH3N(CH3)2", "note": "None up to 923 K in rev-vdW-DF2, r²SCAN+rVV10, optB88-vdW and RPBE. Any metal from the precursor by itself grows at this compound face's rates, though it would soon cover the face, so such growth may be false. As the precursor lands, a ligand already lets go of much of its hold on the metal, so its binding includes that, and its first barriers aren't those of the whole molecule. Whether a search finds such a form is partly chance, and can make similar precursors' binding differ by over 2 eV. The precursor's carbon has no sink in the model's main runs, so any that stays shuts the face, and limits the growth by assumption. A lack of deposition by the precursor alone, or a window's upper end, is therefore no sign that it's stable. In the other limit, if its carbon can also become graphite with no barrier, which may be too easy, the precursor alone first goes on depositing at 350 °C in rev-vdW-DF2. Only bare C atoms and chains become graphite, so any other fragments can jam the face, and delay that by over 100 K."}, {"member": "SiH4", "note": "None up to 923 K in rev-vdW-DF2, r²SCAN+rVV10, optB88-vdW and RPBE. Any metal from the precursor by itself grows at this compound face's rates, though it would soon cover the face, so such growth may be false. As the precursor lands, a ligand already lets go of much of its hold on the metal, so its binding includes that, and its first barriers aren't those of the whole molecule. Whether a search finds such a form is partly chance, and can make similar precursors' binding differ by over 2 eV. The precursor's carbon has no sink in the model's main runs, so any that stays shuts the face, and limits the growth by assumption. A lack of deposition by the precursor alone, or a window's upper end, is therefore no sign that it's stable. In the other limit, if its carbon can also become graphite with no barrier, which may be too easy, the precursor alone first goes on depositing at 350 °C in rev-vdW-DF2. Only bare C atoms and chains become graphite, so any other fragments can jam the face, and delay that by over 100 K."}, {"member": "SiH4 and then H2", "note": "None up to 923 K in rev-vdW-DF2, r²SCAN+rVV10, optB88-vdW and RPBE. Any metal from the precursor by itself grows at this compound face's rates, though it would soon cover the face, so such growth may be false. As the precursor lands, a ligand already lets go of much of its hold on the metal, so its binding includes that, and its first barriers aren't those of the whole molecule. Whether a search finds such a form is partly chance, and can make similar precursors' binding differ by over 2 eV. The precursor's carbon has no sink in the model's main runs, so any that stays shuts the face, and limits the growth by assumption. A lack of deposition by the precursor alone, or a window's upper end, is therefore no sign that it's stable. In the other limit, if its carbon can also become graphite with no barrier, which may be too easy, the precursor alone first goes on depositing at 350 °C in rev-vdW-DF2. Only bare C atoms and chains become graphite, so any other fragments can jam the face, and delay that by over 100 K."}, {"member": "SiHCl3 and then H2", "note": "None up to 923 K in optB88-vdW. With shared crowding, none. The cycles already deposit from 673 K in RPBE (solid C), and only the favouring of that solid keeps this from counting. How much of it would form wasn't calculated. At 275 °C rev-vdW-DF2 favours solid C after IrCp(CO)2, by 0.96 eV an atom; and C after SiHCl3, by 1.17 eV an atom. The model keeps such atoms on top, for another dose to remove, so a real film may be less pure, or that solid. At 275 °C in rev-vdW-DF2 the deposit's ratio of Si to Ir is over an eighth off 1, so some or all of it is another silicide or the metal, though it counts as IrSi. Any metal from the precursor by itself grows at this compound face's rates, though it would soon cover the face, so such growth may be false. As the precursor lands, a ligand already lets go of much of its hold on the metal, so its binding includes that, and its first barriers aren't those of the whole molecule. Whether a search finds such a form is partly chance, and can make similar precursors' binding differ by over 2 eV. The precursor's carbon has no sink in the model's main runs, so any that stays shuts the face, and limits the growth by assumption. A lack of deposition by the precursor alone, or a window's upper end, is therefore no sign that it's stable. In the other limit, if its carbon can also become graphite with no barrier, which may be too easy, the precursor alone first goes on depositing at 350 °C in rev-vdW-DF2. Only bare C atoms and chains become graphite, so any other fragments can jam the face, and delay that by over 100 K. ", "rev-vdW-DF2": 548.0, "r²SCAN+rVV10": 648.0, "RPBE": 723.0}]}, {"quantity": "the width of the film's window of self-limited growth up to 400 °C, in K (25 for each temperature in it)", "methods_and_checks": ["Our own mean-field simulations of thermal ALD on one face of the film, every 25 °C from 50 to 650 °C, with rate constants from plane-wave DFT: rev-vdW-DF2's structures and vibrations, and each functional's single points. Doses are 10 Pa of the precursor for 2 s and 100 Pa of each co-reactant for 10 s. optB88-vdW is close kin to rev-vdW-DF2, and RPBE has no dispersion, which can give a molecule a false barrier to landing. The model has only the film's own surface and buries free carbon only where a quantity says so, so it can miss the decomposition that ends a real window. It assumes that by-products never return, so that an uphill cycle can run, that a dose of Si or B limits itself, and that just one layer of a compound film can react in a cycle, and mixes freely. It also assumes that H and a co-reactant's own species don't crowd the precursor's, though in DFT's layers they do. Many windows rest on that, so a note gives rev-vdW-DF2's value with shared crowding where it differs. Each cycle has its own list of steps, whose choice can change a carbon-bearing precursor's growth hundreds of times, and decide whether there is any. A full layer can jam, since a step's products need their whole size in it, which can give a false lack of growth. Growth can be very sensitive to those sizes: making one residue 7% smaller cut one cycle's a hundredfold, and giving fragments that differ only in H their own sizes, in place of one, moved some onsets by over 200 K, in several functionals alike. Growth counts as the film's where it's near its composition, the precursor doesn't go on depositing with its residues, and no one foreign solid stays favoured, with over one atom a nm² of its foreign elements on the face, through all the doses (in unlimited growth, the precursor's) of the last cycle, or of most of the last ones where they swing. One usually is after some dose, so a real film may be impure. Growth doesn't count as self-limited where a longer dose of the precursor, or of a co-reactant with Al or Zn, was found to raise the deposit steeply, to several layers. All four functionals put every checked deposition from a halide, a carbonyl or RuO4 too far uphill, by about half of its enthalpy's mean size, so a lack of growth, or etching, may be false even where they agree. This model missed our pass mark against published processes (70% of each outcome right, and temperatures within 50 K, better than guessing their median and 75% in order). So did an earlier version, whose cases guided its changes. It ran at its own doses, on flat faces, and is fitted to no case, but wasn't built blind to any. Growth counted, self-limited or not, at any temperature that the paper tried, unless one foreign solid stayed favoured. The figures are rev-vdW-DF2's. Its new cases are too few for a pass. Of 6 processes that grew the metal, it grew it in 3, but all of those are just old cases with one more dose. In 6 that grew an oxide or a nitride, it grew no metal, but nothing else either. For 7 precursors, its temperatures of decomposition were a mean 219 K from the published ones (42% of the absolute temperature; +162 K with its sign), or 120 K (23%; +40 K) if their carbon can become graphite, against 85 K for guessing their median. Many of the published ones are only upper bounds, and one is disputed. On the old cases, which are no test of the changes, it grew the metal in 19 of the 24 that did (RPBE in 4, and rev-vdW-DF2 in 2 if every adsorbate crowds every other), and wrongly in 3 of the 11 that didn't. It was off by 78 K (16%; +58 K) in 18 lowest reported temperatures of growth, against 47 K for guessing, and by 267 K (50%; +255 K) in 8 of decomposition, or 126 K (24%; +37 K) with graphite, against 86 K. Temperatures outside 50 to 650 °C count as those ends, and without graphite 9 of the 15 precursors didn't decompose below 650 °C. Most of the processes that grew the metal burn the ligands of Ru, Rh or Ir, and none confirms the model's growth from a chloride, or of a silicide or an aluminide. The model also missed our pass mark on published processes for Co, Cu, Ni, Pt, W and four nitrides, with no silicide or aluminide among them. They were listed beforehand, but the model was then changed after runs on closely related cycles, and a few weren't calculated. In rev-vdW-DF2 it grew the metal in 13 of 15 that did (7 if every adsorbate crowds every other, and 4 in RPBE), though two of those were only a Cu precursor's own decomposition. The count stayed at 13 until more of nitrogen's steps were added, which made it 14, but that came after these results had been seen, so the gain is no test. It grew the metal in just 2 of 12 more that had been set aside as poorer tests. It grew a conducting nitride in 2 of 10 that did, and only from 450 °C. Of 28 that gave an oxide, another nitride or nothing, it wrongly grew the conductor in 11 (4 with that crowding), and nothing in 14. With O₂ or O₃ as the only co-reactant, all 12 processes of Co, Cu, Ni and W really gave oxides, but it gave the metal in 7. It was off by a mean 122 K (23% of the absolute temperature; +89 K with its sign) in 11 lowest reported temperatures of growth, most of all on the nitrides, against 79 K for guessing their median. In 11 temperatures of decomposition, many only bounds and none on Cu or Ni, it was off by 264 K (51%; +264 K), or 135 K (26%; +84 K) with graphite, against 66 K. Those figures count as 650 °C the 2 that didn't grow below that, and the 7 that didn't decompose (1 with graphite)."], "members": [{"member": "Si2Cl6 and then H2", "note": "Any metal from the precursor by itself grows at this compound face's rates, though it would soon cover the face, so such growth may be false. As the precursor lands, a ligand already lets go of much of its hold on the metal, so its binding includes that, and its first barriers aren't those of the whole molecule. Whether a search finds such a form is partly chance, and can make similar precursors' binding differ by over 2 eV. The precursor's carbon has no sink in the model's main runs, so any that stays shuts the face, and limits the growth by assumption. A lack of deposition by the precursor alone, or a window's upper end, is therefore no sign that it's stable. In the other limit, if its carbon can also become graphite with no barrier, which may be too easy, the precursor alone first goes on depositing at 350 °C in rev-vdW-DF2. Only bare C atoms and chains become graphite, so any other fragments can jam the face, and delay that by over 100 K.", "rev-vdW-DF2": 0.0, "r²SCAN+rVV10": 25.0, "optB88-vdW": 0.0, "RPBE": 0.0}, {"member": "Si2H6", "note": "Any metal from the precursor by itself grows at this compound face's rates, though it would soon cover the face, so such growth may be false. As the precursor lands, a ligand already lets go of much of its hold on the metal, so its binding includes that, and its first barriers aren't those of the whole molecule. Whether a search finds such a form is partly chance, and can make similar precursors' binding differ by over 2 eV. The precursor's carbon has no sink in the model's main runs, so any that stays shuts the face, and limits the growth by assumption. A lack of deposition by the precursor alone, or a window's upper end, is therefore no sign that it's stable. In the other limit, if its carbon can also become graphite with no barrier, which may be too easy, the precursor alone first goes on depositing at 350 °C in rev-vdW-DF2. Only bare C atoms and chains become graphite, so any other fragments can jam the face, and delay that by over 100 K.", "rev-vdW-DF2": 0.0, "r²SCAN+rVV10": 0.0, "optB88-vdW": 0.0, "RPBE": 0.0}, {"member": "Si3H8", "note": "Any metal from the precursor by itself grows at this compound face's rates, though it would soon cover the face, so such growth may be false. As the precursor lands, a ligand already lets go of much of its hold on the metal, so its binding includes that, and its first barriers aren't those of the whole molecule. Whether a search finds such a form is partly chance, and can make similar precursors' binding differ by over 2 eV. The precursor's carbon has no sink in the model's main runs, so any that stays shuts the face, and limits the growth by assumption. A lack of deposition by the precursor alone, or a window's upper end, is therefore no sign that it's stable. In the other limit, if its carbon can also become graphite with no barrier, which may be too easy, the precursor alone first goes on depositing at 350 °C in rev-vdW-DF2. Only bare C atoms and chains become graphite, so any other fragments can jam the face, and delay that by over 100 K.", "rev-vdW-DF2": 0.0, "r²SCAN+rVV10": 0.0, "optB88-vdW": 0.0, "RPBE": 0.0}, {"member": "SiCl4 and then H2", "note": "Any metal from the precursor by itself grows at this compound face's rates, though it would soon cover the face, so such growth may be false. As the precursor lands, a ligand already lets go of much of its hold on the metal, so its binding includes that, and its first barriers aren't those of the whole molecule. Whether a search finds such a form is partly chance, and can make similar precursors' binding differ by over 2 eV. The precursor's carbon has no sink in the model's main runs, so any that stays shuts the face, and limits the growth by assumption. A lack of deposition by the precursor alone, or a window's upper end, is therefore no sign that it's stable. In the other limit, if its carbon can also become graphite with no barrier, which may be too easy, the precursor alone first goes on depositing at 350 °C in rev-vdW-DF2. Only bare C atoms and chains become graphite, so any other fragments can jam the face, and delay that by over 100 K.", "rev-vdW-DF2": 0.0, "r²SCAN+rVV10": 25.0, "optB88-vdW": 0.0, "RPBE": 0.0}, {"member": "SiH2Cl2", "note": "With shared crowding, 50 K. At 450 to 550 °C in RPBE the deposit's ratio of Si to Ir is over an eighth off 1, so some or all of it is another silicide or the metal, though it counts as IrSi. Any metal from the precursor by itself grows at this compound face's rates, though it would soon cover the face, so such growth may be false. As the precursor lands, a ligand already lets go of much of its hold on the metal, so its binding includes that, and its first barriers aren't those of the whole molecule. Whether a search finds such a form is partly chance, and can make similar precursors' binding differ by over 2 eV. The precursor's carbon has no sink in the model's main runs, so any that stays shuts the face, and limits the growth by assumption. A lack of deposition by the precursor alone, or a window's upper end, is therefore no sign that it's stable. In the other limit, if its carbon can also become graphite with no barrier, which may be too easy, the precursor alone first goes on depositing at 350 °C in rev-vdW-DF2. Only bare C atoms and chains become graphite, so any other fragments can jam the face, and delay that by over 100 K. In rev-vdW-DF2 at 400 °C a dose converts or removes nearly all of the main solid in the one layer within reach, so with a deeper reach it might go on.", "rev-vdW-DF2": 0.0, "r²SCAN+rVV10": 0.0, "optB88-vdW": 0.0, "RPBE": 0.0}, {"member": "SiH2I2", "note": "Any metal from the precursor by itself grows at this compound face's rates, though it would soon cover the face, so such growth may be false. As the precursor lands, a ligand already lets go of much of its hold on the metal, so its binding includes that, and its first barriers aren't those of the whole molecule. Whether a search finds such a form is partly chance, and can make similar precursors' binding differ by over 2 eV. The precursor's carbon has no sink in the model's main runs, so any that stays shuts the face, and limits the growth by assumption. A lack of deposition by the precursor alone, or a window's upper end, is therefore no sign that it's stable. In the other limit, if its carbon can also become graphite with no barrier, which may be too easy, the precursor alone first goes on depositing at 350 °C in rev-vdW-DF2. Only bare C atoms and chains become graphite, so any other fragments can jam the face, and delay that by over 100 K. ", "rev-vdW-DF2": 0.0, "r²SCAN+rVV10": 0.0, "optB88-vdW": 0.0, "RPBE": 0.0}, {"member": "SiH3CH3", "note": "Any metal from the precursor by itself grows at this compound face's rates, though it would soon cover the face, so such growth may be false. As the precursor lands, a ligand already lets go of much of its hold on the metal, so its binding includes that, and its first barriers aren't those of the whole molecule. Whether a search finds such a form is partly chance, and can make similar precursors' binding differ by over 2 eV. The precursor's carbon has no sink in the model's main runs, so any that stays shuts the face, and limits the growth by assumption. A lack of deposition by the precursor alone, or a window's upper end, is therefore no sign that it's stable. In the other limit, if its carbon can also become graphite with no barrier, which may be too easy, the precursor alone first goes on depositing at 350 °C in rev-vdW-DF2. Only bare C atoms and chains become graphite, so any other fragments can jam the face, and delay that by over 100 K.", "rev-vdW-DF2": 0.0, "r²SCAN+rVV10": 0.0, "optB88-vdW": 0.0, "RPBE": 0.0}, {"member": "SiH3Cl", "note": "Any metal from the precursor by itself grows at this compound face's rates, though it would soon cover the face, so such growth may be false. As the precursor lands, a ligand already lets go of much of its hold on the metal, so its binding includes that, and its first barriers aren't those of the whole molecule. Whether a search finds such a form is partly chance, and can make similar precursors' binding differ by over 2 eV. The precursor's carbon has no sink in the model's main runs, so any that stays shuts the face, and limits the growth by assumption. A lack of deposition by the precursor alone, or a window's upper end, is therefore no sign that it's stable. In the other limit, if its carbon can also become graphite with no barrier, which may be too easy, the precursor alone first goes on depositing at 350 °C in rev-vdW-DF2. Only bare C atoms and chains become graphite, so any other fragments can jam the face, and delay that by over 100 K. ", "rev-vdW-DF2": 0.0, "r²SCAN+rVV10": 0.0, "optB88-vdW": 0.0, "RPBE": 0.0}, {"member": "SiH3N(CH3)2", "note": "Any metal from the precursor by itself grows at this compound face's rates, though it would soon cover the face, so such growth may be false. As the precursor lands, a ligand already lets go of much of its hold on the metal, so its binding includes that, and its first barriers aren't those of the whole molecule. Whether a search finds such a form is partly chance, and can make similar precursors' binding differ by over 2 eV. The precursor's carbon has no sink in the model's main runs, so any that stays shuts the face, and limits the growth by assumption. A lack of deposition by the precursor alone, or a window's upper end, is therefore no sign that it's stable. In the other limit, if its carbon can also become graphite with no barrier, which may be too easy, the precursor alone first goes on depositing at 350 °C in rev-vdW-DF2. Only bare C atoms and chains become graphite, so any other fragments can jam the face, and delay that by over 100 K.", "rev-vdW-DF2": 0.0, "r²SCAN+rVV10": 0.0, "optB88-vdW": 0.0, "RPBE": 0.0}, {"member": "SiH4", "note": "Any metal from the precursor by itself grows at this compound face's rates, though it would soon cover the face, so such growth may be false. As the precursor lands, a ligand already lets go of much of its hold on the metal, so its binding includes that, and its first barriers aren't those of the whole molecule. Whether a search finds such a form is partly chance, and can make similar precursors' binding differ by over 2 eV. The precursor's carbon has no sink in the model's main runs, so any that stays shuts the face, and limits the growth by assumption. A lack of deposition by the precursor alone, or a window's upper end, is therefore no sign that it's stable. In the other limit, if its carbon can also become graphite with no barrier, which may be too easy, the precursor alone first goes on depositing at 350 °C in rev-vdW-DF2. Only bare C atoms and chains become graphite, so any other fragments can jam the face, and delay that by over 100 K.", "rev-vdW-DF2": 0.0, "r²SCAN+rVV10": 0.0, "optB88-vdW": 0.0, "RPBE": 0.0}, {"member": "SiH4 and then H2", "note": "Any metal from the precursor by itself grows at this compound face's rates, though it would soon cover the face, so such growth may be false. As the precursor lands, a ligand already lets go of much of its hold on the metal, so its binding includes that, and its first barriers aren't those of the whole molecule. Whether a search finds such a form is partly chance, and can make similar precursors' binding differ by over 2 eV. The precursor's carbon has no sink in the model's main runs, so any that stays shuts the face, and limits the growth by assumption. A lack of deposition by the precursor alone, or a window's upper end, is therefore no sign that it's stable. In the other limit, if its carbon can also become graphite with no barrier, which may be too easy, the precursor alone first goes on depositing at 350 °C in rev-vdW-DF2. Only bare C atoms and chains become graphite, so any other fragments can jam the face, and delay that by over 100 K.", "rev-vdW-DF2": 0.0, "r²SCAN+rVV10": 0.0, "optB88-vdW": 0.0, "RPBE": 0.0}, {"member": "SiHCl3 and then H2", "note": "With shared crowding, 0 K. At 275 °C rev-vdW-DF2 favours solid C after IrCp(CO)2, by 0.96 eV an atom; and C after SiHCl3, by 1.17 eV an atom. The model keeps such atoms on top, for another dose to remove, so a real film may be less pure, or that solid. At 275 °C in rev-vdW-DF2 the deposit's ratio of Si to Ir is over an eighth off 1, so some or all of it is another silicide or the metal, though it counts as IrSi. Any metal from the precursor by itself grows at this compound face's rates, though it would soon cover the face, so such growth may be false. As the precursor lands, a ligand already lets go of much of its hold on the metal, so its binding includes that, and its first barriers aren't those of the whole molecule. Whether a search finds such a form is partly chance, and can make similar precursors' binding differ by over 2 eV. The precursor's carbon has no sink in the model's main runs, so any that stays shuts the face, and limits the growth by assumption. A lack of deposition by the precursor alone, or a window's upper end, is therefore no sign that it's stable. In the other limit, if its carbon can also become graphite with no barrier, which may be too easy, the precursor alone first goes on depositing at 350 °C in rev-vdW-DF2. Only bare C atoms and chains become graphite, so any other fragments can jam the face, and delay that by over 100 K. ", "rev-vdW-DF2": 25.0, "r²SCAN+rVV10": 25.0, "optB88-vdW": 0.0, "RPBE": 0.0}], "agreement": {"margin": 25.0, "all methods but RPBE": {"on_each_member's_sign": {"agree": 0, "disagree": 0, "too_close_to_tell": 12}, "on_each_pair's_order": {"agree": 0, "disagree": 0, "too_close_to_tell": 66}}, "all methods": {"on_each_member's_sign": {"agree": 0, "disagree": 0, "too_close_to_tell": 12}, "on_each_pair's_order": {"agree": 0, "disagree": 0, "too_close_to_tell": 66}}, "r²SCAN+rVV10 against rev-vdW-DF2": {"on_each_member's_sign": {"agree": 0, "disagree": 0, "too_close_to_tell": 12}, "on_each_pair's_order": {"agree": 0, "disagree": 0, "too_close_to_tell": 66}, "mean_difference": 4.17, "mean_absolute_difference_as_percent_of_the_mean_size": null, "mean_absolute_difference_in_changes_between_members_as_percent_of_their_mean_size": null}, "optB88-vdW against rev-vdW-DF2": {"on_each_member's_sign": {"agree": 0, "disagree": 0, "too_close_to_tell": 12}, "on_each_pair's_order": {"agree": 0, "disagree": 0, "too_close_to_tell": 66}, "mean_difference": -2.08, "mean_absolute_difference_as_percent_of_the_mean_size": null, "mean_absolute_difference_in_changes_between_members_as_percent_of_their_mean_size": null}, "RPBE against rev-vdW-DF2": {"on_each_member's_sign": {"agree": 0, "disagree": 0, "too_close_to_tell": 12}, "on_each_pair's_order": {"agree": 0, "disagree": 0, "too_close_to_tell": 66}, "mean_difference": -2.08, "mean_absolute_difference_as_percent_of_the_mean_size": null, "mean_absolute_difference_in_changes_between_members_as_percent_of_their_mean_size": null}}}]}